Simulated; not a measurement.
{"series": "Ordered monolayers: R = 12,12,12-trifluorododecyl; bare rutile SnO₂(110); 2.33 molecules per nm²", "what_changes": "the head", "about": "These values are gathered from the members' own records, and the series may have further members that aren't given here. A pair of members is compared in the methods that have both. The methods disagree on it if two put it in opposite orders, each by more than any stated margin, and it's otherwise too close to tell if one is within that margin. Signs are counted likewise. A percentage is null where the mean size is within the margin. Agreement between methods doesn't show that they're right.", "quantities": [{"quantity": "the energy of the equation, per molecule, in eV", "methods_and_checks": ["Plane-wave PAW DFT in VASP 6.6.1, at 0 K with no vibrations. rev-vdW-DF2 relaxed the structures, and r²SCAN+rVV10, optB88-vdW and BEEF-vdW are single points on those. These calculations missed our marks against measured monolayers, as their changes of work function are off by 69 to 87%, mostly too negative, and their energies are unchecked. A second, harder search of 55 random layers found a packing over 0.1 eV lower for 3 of them, by up to 0.3 eV (16%). It moved their changes of work function, which depend strongly on the packing, by about 0.14 eV (12%) on average, and by up to 1.6 eV."], "members": [{"member": "R–COOH → RCOO* + H*", "rev-vdW-DF2": -3.43, "r²SCAN+rVV10": -3.86, "optB88-vdW": -3.94, "BEEF-vdW": -3.07}, {"member": "R–PO(OH)₂ → RPO₃H* + H*", "note": "Protons moved as it relaxed. In each cell the molecules have given 2 to the face, where by the equation they give 1. The values are of the relaxed structure.", "rev-vdW-DF2": -4.6, "r²SCAN+rVV10": -5.19, "optB88-vdW": -5.13, "BEEF-vdW": -3.94}, {"member": "R–SH → RS* + H*", "rev-vdW-DF2": -2.91, "r²SCAN+rVV10": -3.19, "optB88-vdW": -3.37, "BEEF-vdW": -2.41}], "agreement": {"margin": 0.1, "all methods": {"on_each_member's_sign": {"agree": 3, "disagree": 0}, "on_each_pair's_order": {"agree": 3, "disagree": 0}}, "r²SCAN+rVV10 against rev-vdW-DF2": {"on_each_member's_sign": {"agree": 3, "disagree": 0}, "on_each_pair's_order": {"agree": 3, "disagree": 0}, "mean_difference": -0.433, "mean_absolute_difference_as_percent_of_the_mean_size": 11.9, "mean_absolute_difference_in_changes_between_members_as_percent_of_their_mean_size": 18.3}, "optB88-vdW against rev-vdW-DF2": {"on_each_member's_sign": {"agree": 3, "disagree": 0}, "on_each_pair's_order": {"agree": 3, "disagree": 0}, "mean_difference": -0.5, "mean_absolute_difference_as_percent_of_the_mean_size": 13.7, "mean_absolute_difference_in_changes_between_members_as_percent_of_their_mean_size": 4.1}, "BEEF-vdW against rev-vdW-DF2": {"on_each_member's_sign": {"agree": 3, "disagree": 0}, "on_each_pair's_order": {"agree": 3, "disagree": 0}, "mean_difference": 0.507, "mean_absolute_difference_as_percent_of_the_mean_size": 13.9, "mean_absolute_difference_in_changes_between_members_as_percent_of_their_mean_size": 17.8}}}, {"quantity": "the change of work function, in eV", "methods_and_checks": ["Plane-wave PAW DFT in VASP 6.6.1, at 0 K with no vibrations. rev-vdW-DF2 relaxed the structures, and r²SCAN+rVV10, optB88-vdW and BEEF-vdW are single points on those. These calculations missed our marks against measured monolayers, as their changes of work function are off by 69 to 87%, mostly too negative, and their energies are unchecked. A second, harder search of 55 random layers found a packing over 0.1 eV lower for 3 of them, by up to 0.3 eV (16%). It moved their changes of work function, which depend strongly on the packing, by about 0.14 eV (12%) on average, and by up to 1.6 eV."], "members": [{"member": "R–COOH → RCOO* + H*", "rev-vdW-DF2": -1.06, "r²SCAN+rVV10": -1.13, "optB88-vdW": -1.06, "BEEF-vdW": -1.0}, {"member": "R–PO(OH)₂ → RPO₃H* + H*", "note": "Protons moved as it relaxed. In each cell the molecules have given 2 to the face, where by the equation they give 1. The values are of the relaxed structure.", "rev-vdW-DF2": -0.9, "r²SCAN+rVV10": -0.92, "optB88-vdW": -0.89, "BEEF-vdW": -0.81}, {"member": "R–SH → RS* + H*", "rev-vdW-DF2": -0.91, "r²SCAN+rVV10": -0.85, "optB88-vdW": -0.9, "BEEF-vdW": -0.81}], "agreement": {"margin": 0.3, "all methods": {"on_each_member's_sign": {"agree": 3, "disagree": 0}, "on_each_pair's_order": {"agree": 0, "disagree": 0, "too_close_to_tell": 3}}, "r²SCAN+rVV10 against rev-vdW-DF2": {"on_each_member's_sign": {"agree": 3, "disagree": 0}, "on_each_pair's_order": {"agree": 0, "disagree": 0, "too_close_to_tell": 3}, "mean_difference": -0.01, "mean_absolute_difference_as_percent_of_the_mean_size": 5.2, "mean_absolute_difference_in_changes_between_members_as_percent_of_their_mean_size": null}, "optB88-vdW against rev-vdW-DF2": {"on_each_member's_sign": {"agree": 3, "disagree": 0}, "on_each_pair's_order": {"agree": 0, "disagree": 0, "too_close_to_tell": 3}, "mean_difference": 0.00667, "mean_absolute_difference_as_percent_of_the_mean_size": 0.7, "mean_absolute_difference_in_changes_between_members_as_percent_of_their_mean_size": null}, "BEEF-vdW against rev-vdW-DF2": {"on_each_member's_sign": {"agree": 3, "disagree": 0}, "on_each_pair's_order": {"agree": 0, "disagree": 0, "too_close_to_tell": 3}, "mean_difference": 0.0833, "mean_absolute_difference_as_percent_of_the_mean_size": 8.7, "mean_absolute_difference_in_changes_between_members_as_percent_of_their_mean_size": null}}}]}